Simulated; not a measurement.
{"material": "I4/mmm ZrH₂(112) on I-42m Zr₃GeO₈(001)", "family": "metals on semiconductors and insulators", "design": {"substrate": "Zr3GeO8", "film": "ZrH2", "fit": 1}, "method": "One abrupt interface between two stoichiometric slabs in vacuum, at 0 K, with the film strained to the substrate. Indices are on the axes of each space group's standard setting. Each crystal was relaxed beforehand in r²SCAN+rVV10 in VASP. The learned potential PET-MAD ranked its faces and endings, and with D3 chose the arrangement, and but for magnetic metals and some other magnets set the film's thinning and inner displacements and each slab's far face, which DFT holds as they are. r²SCAN+rVV10 in our DFT code (PAW, 480 eV, dipole correction) relaxed up to 6 Å on each side of the interface, and the same atoms of each slab alone, for up to three pairs of endings. The values are those of the pair with the highest work of separation less the cost of its two cuts, which is the potential's less what the bare slabs gain in DFT. Band edges are those of the unstrained bulk crystals in HSE06, plus any spin–orbit shift from r²SCAN in VASP, lined up by the atoms' potentials in each slab's middle, and followed to the interface along any field there.", "check_against_measurements": {"summary": "The barriers were compared with published measurements on 249 pairs, whatever face was measured and with a pair's two barriers related by its measured gap, and were 0.45 eV off for electrons and 0.53 for holes (root mean square), with the largest misses on wide gaps. Their differences between two substrates under one metal beat predicting none, though for electrons only narrowly without the gaps of over 5 eV, but those between two metals on one substrate didn't: they were 0.44 eV off against 0.38, though 70% of those measured at 0.2 eV or more had the right sign. The works were compared with those of 62 pairs, mostly from liquid drops on ceramics or glass and then raised by 28% (the median by which the solid metals' calculated surface energies exceed their liquids' measured surface tensions), and were 0.76 J/m² too high on average, most of all on nitrides, SiC and diamond, and their differences were worse than predicting none (1.04 against 0.54 J/m²). The dipole is unchecked. Where two metals' barriers were calculated to differ by 0.65 eV or more, the measured difference was typically a third of that, so a ranking of metals is the calculation's, and may not hold in real contacts. The 25 electron barriers that were calculated at 0.6 eV or less, with 1.5 eV or more for holes, were 0.5 eV too low on average. About a fifth of the library was added after this comparison: most of its magnets, ordered alloys and semimetals, every crystal of over 24 atoms, and those with Pr, Nd or a noble gas. Eleven electron barriers with those metals, seven of them Cr's, were then 0.77 eV off, or 0.43 without Cr on BN, which was 2.2 eV too low. Three more were stopped unfinished.", "properties": {"electron barrier": {"bar": "missed, with an error in a change of substrate of 0.63 eV, against a bar of 0.40 and 1.31 for predicting no change", "least_change_taken_as_resolved": "0.65 eV"}, "hole barrier": {"bar": "missed, with an error in a change of substrate of 0.80 eV, against a bar of 0.40 and 1.71 for predicting no change", "least_change_taken_as_resolved": "0.8 eV"}}, "failed": {"a barrier's change between two metals on one substrate": "an error of 0.44 eV, against a bar of 0.40 and 0.38 for predicting no change", "work of separation": "an error in a change of 1.04 J/m², against a bar of 0.45 and 0.54 for predicting no change"}}, "known_limit": "Against measurements of liquid metals on crystals with a gap, this method's works of separation did worse than predicting no change. They are those of ideal, clean faces, and can be many times the measured ones, above all on diamond, SiC and nitrides. Our DFT code often warns that a k-mesh, which is shifted off Γ, lacks the crystal's symmetry. For 107 bulk crystals with that warning, the HSE06 gaps were within 0.1 eV of VASP's. Its effect on the slabs is untested.", "warnings": ["Nothing tests how far the two crystals would react in time, or whether this interface could be grown. Other faces, endings or oxygen contents can give very different values."], "caution": "Some of these results are doubtful; see the notes after them.", "substrate": {"formula": "Zr3GeO8", "space_group": "I-42m", "lattice_lengths_A": [5.009, 5.009, 10.454], "face": "(001)", "cells_in_the_ending": 1, "outer_planes_before_relaxing": "O₂, ZrGe at 0.9 Å, O₂ at 1.9 Å, O₂ at 2.6 Å", "on_the_relaxed_bare_face": "each element's outermost atom lies at a depth of 0.0 Å for O, 0.7 Å for Ge and 0.9 Å for Zr", "hse06_gap_eV": 5.72, "r2scan_rvv10_gap_without_spin_orbit_coupling_eV": 4.58, "spin_orbit_coupling_included": true, "bare_ionisation_energy_eV": 8.66, "bare_electron_affinity_eV": 2.94}, "film": {"formula": "ZrH2", "space_group": "I4/mmm", "lattice_lengths_A": [3.508, 3.508, 4.443], "face": "(112)", "cells_in_the_ending": 1, "outer_planes_before_relaxing": "ZrH₂, ZrH₂ at 1.7 Å", "on_the_relaxed_bare_face": "each element's outermost atom lies at a depth of 0.0 Å for H and 0.3 Å for Zr", "note": "The lattice lengths are the unstrained crystal's, and the bare levels the strained film's.", "bare_work_function_eV": 3.2}, "fit": "3 cells of ZrH₂(112) on 2 of Zr₃GeO₈(001), with [1-10] along [100], in 50.2 Å² and 159 atoms; the film is strained by +1.0% and +0.3% in the plane and −0.7% along its normal", "values": {"electron_barrier_eV": 1.59, "hole_barrier_eV": 4.13, "work_of_separation_J_per_m2": 2.13, "shortest_distance_across_A": 1.94, "interface_dipole_eV": -1.33}, "standard_errors": {}, "definitions": {"electron_barrier_eV": "The substrate's conduction edge less the Fermi level.", "hole_barrier_eV": "The Fermi level less the substrate's valence edge.", "work_of_separation_J_per_m2": "The energy to part the interface into two relaxed slabs, with the film still strained.", "shortest_distance_across_A": "The shortest distance between an atom of the substrate and one of the film.", "interface_dipole_eV": "How far joining raises the film's levels against the substrate's, from where a common vacuum level puts them."}, "search": ["the learned potential PET-MAD, with D3's dispersion, relaxed 32 placings of 2 pairs of endings, and has a work of separation of 2.40 J/m² for this one", "Zr₃GeO₈ ends, before relaxing and in one cell of its face, in O₂, ZrGe at 0.9 Å, O₂ at 1.9 Å, O₂ at 2.6 Å", "ZrH₂ ends, before relaxing and in one cell of its face, in ZrH₂, ZrH₂ at 1.7 Å"], "other_endings": ["in the same DFT with Zr₃GeO₈ ending in O₂, Zr₂ at 1.0 Å, O₂ at 1.9 Å, O₂ at 2.6 Å, which ranks 0.63 J/m² behind: electron barrier 0.89 eV, hole barrier 4.82 eV, dipole −0.80 eV and work of separation 1.50 J/m², with a bare ionisation energy of 8.82 eV for Zr₃GeO₈ and Zr–O nearest across (its joined cell's furthest atom, of H, moved 0.48 Å)"], "bonding": "shortest distance across 1.94 Å (Zr–O, the film's atom first); contacts within 1.17 times their covalent radii and 0.7 Å of both atoms' shortest: Zr–O 8.0 per nm² at 1.94–2.34 Å", "structure": {"cell_A": [[5.009, 0.0, 0.0], [0.0, 10.018, 0.0], [0.0, 0.0, 46.08]], "symbols": "O O Zr Zr O O O O Zr Ge O O O O Zr Zr O O O O Zr Ge O O O O Zr Zr O O O O Zr Ge O O O O Zr Zr O O O O Zr Ge O O O O Zr Zr O O O O Zr Ge O O O O Zr Zr O O O O Zr Ge O O O O Zr Zr O O O O Zr Ge O O O O Zr Zr O O O O Zr Ge O O Zr H H Zr H H Zr H H Zr H H Zr H H Zr H H Zr H H Zr H H Zr H H Zr H H Zr H H Zr H H Zr H H Zr H H Zr H H Zr H H Zr H H Zr H H Zr H H Zr H H Zr H H", "substrate_atoms": 96, "positions_from_the_learned_potential_A": [[1.16, 1.18, 6.77], [3.84, 3.85, 6.77], [5.0, 2.51, 7.73], [2.5, 0.01, 7.73], [3.5, 1.51, 8.62], [1.5, 3.51, 8.62], [1.07, 1.08, 9.45], [3.94, 3.93, 9.45], [2.5, 2.51, 10.33], [5.01, 0.0, 10.36], [1.08, 3.93, 11.27], [3.93, 1.08, 11.27], [3.49, 3.49, 12.01], [1.52, 1.52, 12.01], [2.5, 0.0, 12.96], [0.0, 2.5, 12.96], [0.99, 4.02, 13.92], [4.02, 0.99, 13.92], [3.57, 3.57, 14.64], [1.44, 1.44, 14.64], [0.0, 0.0, 15.58], [2.5, 2.5, 15.58], [3.57, 1.44, 16.51], [1.44, 3.57, 16.51], [0.99, 0.99, 17.24], [4.02, 4.02, 17.24], [0.0, 2.5, 18.19], [2.5, 0.0, 18.19], [3.49, 1.52, 19.14], [1.52, 3.49, 19.14], [1.07, 1.07, 19.87], [3.94, 3.94, 19.87], [2.5, 2.5, 20.8], [0.0, 0.0, 20.8], [1.04, 3.94, 21.81], [3.98, 1.09, 21.79], [3.49, 3.52, 22.45], [1.59, 1.53, 22.58], [2.65, 0.06, 23.5], [5.0, 2.56, 23.36], [1.13, 3.86, 24.49], [4.36, 0.9, 24.37], [3.69, 3.52, 25.09], [1.91, 1.09, 25.38], [0.33, 9.81, 25.9], [2.66, 2.52, 26.34], [4.65, 0.83, 27.42], [0.17, 3.94, 27.48], [1.16, 6.19, 6.77], [3.84, 8.86, 6.77], [5.0, 7.52, 7.73], [2.5, 5.02, 7.73], [3.5, 6.52, 8.62], [1.5, 8.52, 8.62], [1.07, 6.09, 9.45], [3.94, 8.94, 9.45], [2.5, 7.51, 10.33], [5.01, 5.01, 10.36], [1.08, 8.94, 11.27], [3.93, 6.09, 11.27], [3.49, 8.5, 12.01], [1.52, 6.53, 12.01], [2.5, 5.01, 12.96], [0.0, 7.51, 12.96], [0.99, 9.03, 13.92], [4.02, 5.99, 13.92], [3.57, 8.58, 14.64], [1.44, 6.44, 14.64], [0.0, 5.01, 15.58], [2.5, 7.51, 15.58], [3.57, 6.44, 16.51], [1.44, 8.58, 16.51], [0.99, 5.99, 17.24], [4.02, 9.03, 17.24], [0.0, 7.51, 18.19], [2.5, 5.01, 18.19], [3.49, 6.53, 19.14], [1.52, 8.5, 19.14], [1.07, 6.08, 19.87], [3.94, 8.95, 19.87], [2.5, 7.51, 20.8], [0.0, 5.01, 20.8], [1.03, 8.92, 21.75], [3.98, 6.11, 21.75], [3.47, 8.54, 22.47], [1.58, 6.5, 22.54], [2.55, 4.99, 23.47], [0.01, 7.56, 23.27], [1.26, 8.77, 24.34], [4.13, 6.04, 24.32], [3.7, 8.59, 25.23], [1.78, 6.12, 25.43], [0.03, 5.03, 25.87], [2.7, 7.45, 26.18], [4.05, 6.67, 27.08], [1.39, 8.28, 27.06], [0.03, 1.11, 38.89], [1.22, 2.78, 39.31], [3.86, 2.78, 39.3], [2.53, 2.75, 37.62], [3.72, 1.08, 37.48], [1.35, 1.08, 37.48], [0.02, 1.0, 35.87], [1.3, 2.67, 35.9], [3.76, 2.67, 35.89], [2.53, 2.57, 34.25], [3.77, 0.9, 34.25], [1.28, 0.9, 34.25], [0.02, 0.8, 32.64], [1.25, 2.49, 32.62], [3.8, 2.49, 32.62], [2.52, 2.42, 30.95], [3.73, 0.75, 30.98], [1.3, 0.74, 30.97], [4.95, 0.73, 29.37], [1.25, 2.36, 29.35], [3.77, 2.45, 29.36], [0.03, 4.45, 38.89], [1.22, 6.12, 39.31], [3.86, 6.12, 39.3], [2.53, 6.08, 37.62], [3.72, 4.42, 37.48], [1.35, 4.42, 37.48], [0.02, 4.34, 35.87], [1.3, 6.01, 35.9], [3.76, 6.01, 35.89], [2.53, 5.91, 34.25], [3.77, 4.24, 34.25], [1.28, 4.24, 34.25], [0.02, 4.17, 32.64], [1.28, 5.84, 32.57], [3.78, 5.84, 32.57], [2.54, 5.82, 30.86], [3.74, 4.12, 30.99], [1.34, 4.13, 31.0], [0.07, 4.07, 29.42], [1.3, 5.76, 29.17], [3.89, 5.74, 29.34], [0.03, 7.79, 38.89], [1.22, 9.46, 39.31], [3.86, 9.46, 39.3], [2.53, 9.42, 37.62], [3.72, 7.76, 37.48], [1.35, 7.75, 37.48], [0.02, 7.68, 35.87], [1.3, 9.35, 35.9], [3.76, 9.35, 35.89], [2.53, 9.25, 34.25], [3.77, 7.58, 34.25], [1.28, 7.58, 34.25], [0.03, 7.5, 32.53], [1.28, 9.16, 32.57], [3.78, 9.16, 32.58], [2.54, 9.07, 30.87], [3.84, 7.45, 30.75], [1.25, 7.44, 30.77], [0.05, 7.42, 28.96], [1.17, 9.12, 29.34], [3.77, 9.05, 29.18]], "relaxed_positions_A": [[1.16, 1.18, 6.77], [3.84, 3.85, 6.77], [5.0, 2.51, 7.73], [2.5, 0.01, 7.73], [3.5, 1.51, 8.62], [1.5, 3.51, 8.62], [1.07, 1.08, 9.45], [3.94, 3.93, 9.45], [2.5, 2.51, 10.33], [5.01, 0.0, 10.36], [1.08, 3.93, 11.27], [3.93, 1.08, 11.27], [3.49, 3.49, 12.01], [1.52, 1.52, 12.01], [2.5, 0.0, 12.96], [0.0, 2.5, 12.96], [0.99, 4.02, 13.92], [4.02, 0.99, 13.92], [3.57, 3.57, 14.64], [1.44, 1.44, 14.64], [0.0, 0.0, 15.58], [2.5, 2.5, 15.58], [3.57, 1.44, 16.51], [1.44, 3.57, 16.51], [0.99, 0.99, 17.24], [4.02, 4.02, 17.24], [0.0, 2.5, 18.19], [2.5, 0.0, 18.19], [3.49, 1.52, 19.14], [1.52, 3.49, 19.14], [1.07, 1.07, 19.87], [3.94, 3.94, 19.87], [2.5, 2.5, 20.8], [0.0, 0.0, 20.8], [1.06, 3.93, 21.74], [4.01, 1.12, 21.74], [3.52, 3.54, 22.4], [1.63, 1.52, 22.59], [2.64, 0.05, 23.6], [4.99, 2.52, 23.37], [1.19, 3.82, 24.4], [4.4, 0.83, 24.32], [3.78, 3.45, 25.03], [1.96, 0.94, 25.49], [0.34, 9.77, 26.01], [2.86, 2.37, 26.49], [4.36, 1.2, 27.09], [0.05, 3.97, 27.45], [1.16, 6.19, 6.77], [3.84, 8.86, 6.77], [5.0, 7.52, 7.73], [2.5, 5.02, 7.73], [3.5, 6.52, 8.62], [1.5, 8.52, 8.62], [1.07, 6.09, 9.45], [3.94, 8.94, 9.45], [2.5, 7.51, 10.33], [5.01, 5.01, 10.36], [1.08, 8.94, 11.27], [3.93, 6.09, 11.27], [3.49, 8.5, 12.01], [1.52, 6.53, 12.01], [2.5, 5.01, 12.96], [0.0, 7.51, 12.96], [0.99, 9.03, 13.92], [4.02, 5.99, 13.92], [3.57, 8.58, 14.64], [1.44, 6.44, 14.64], [0.0, 5.01, 15.58], [2.5, 7.51, 15.58], [3.57, 6.44, 16.51], [1.44, 8.58, 16.51], [0.99, 5.99, 17.24], [4.02, 9.03, 17.24], [0.0, 7.51, 18.19], [2.5, 5.01, 18.19], [3.49, 6.53, 19.14], [1.52, 8.5, 19.14], [1.07, 6.08, 19.87], [3.94, 8.95, 19.87], [2.5, 7.51, 20.8], [0.0, 5.01, 20.8], [1.01, 8.89, 21.71], [3.98, 6.13, 21.7], [3.46, 8.55, 22.45], [1.57, 6.5, 22.52], [2.57, 4.98, 23.45], [0.0, 7.59, 23.28], [1.24, 8.75, 24.35], [4.18, 6.0, 24.26], [3.73, 8.54, 25.16], [1.85, 6.05, 25.37], [0.08, 4.93, 25.79], [2.75, 7.39, 26.12], [4.1, 6.65, 27.01], [1.46, 8.21, 27.01], [-0.07, 1.22, 38.78], [1.12, 2.88, 39.2], [3.76, 2.89, 39.19], [2.43, 2.85, 37.51], [3.62, 1.18, 37.37], [1.25, 1.18, 37.36], [-0.08, 1.11, 35.76], [1.19, 2.77, 35.78], [3.66, 2.77, 35.78], [2.42, 2.67, 34.14], [3.67, 1.0, 34.14], [1.18, 1.0, 34.14], [-0.09, 0.88, 32.52], [1.16, 2.57, 32.5], [3.67, 2.58, 32.49], [2.39, 2.5, 30.78], [3.66, 0.83, 30.81], [1.13, 0.84, 30.79], [4.79, 0.8, 29.1], [1.09, 2.47, 29.24], [3.68, 2.57, 29.25], [-0.07, 4.56, 38.78], [1.12, 6.22, 39.2], [3.76, 6.23, 39.19], [2.43, 6.19, 37.51], [3.62, 4.52, 37.37], [1.25, 4.52, 37.36], [-0.08, 4.45, 35.76], [1.19, 6.11, 35.78], [3.66, 6.11, 35.78], [2.42, 6.01, 34.14], [3.67, 4.34, 34.14], [1.18, 4.34, 34.14], [-0.08, 4.24, 32.56], [1.18, 5.93, 32.47], [3.67, 5.94, 32.47], [2.44, 5.92, 30.73], [3.62, 4.21, 30.93], [1.24, 4.22, 30.94], [-0.05, 4.21, 29.38], [1.25, 5.86, 29.05], [3.8, 5.89, 29.27], [-0.07, 7.89, 38.78], [1.12, 9.56, 39.2], [3.76, 9.57, 39.19], [2.43, 9.53, 37.51], [3.62, 7.86, 37.37], [1.25, 7.86, 37.36], [-0.08, 7.79, 35.76], [1.19, 9.45, 35.78], [3.66, 9.45, 35.78], [2.42, 9.35, 34.14], [3.67, 7.68, 34.14], [1.18, 7.68, 34.14], [-0.08, 7.59, 32.45], [1.19, 9.26, 32.44], [3.66, 9.25, 32.44], [2.43, 9.18, 30.69], [3.72, 7.57, 30.69], [1.14, 7.55, 30.65], [0.03, 7.61, 28.77], [1.12, 9.3, 29.14], [3.62, 9.12, 28.97]], "largest_force_eV_per_A": 0.089}, "notes_on_the_results": {"warnings": ["The joined cell has rearranged, moving an atom of O in Zr₃GeO₈ by 1.5 Å, and another search could end elsewhere.", "The crystals have begun to react or mix, and the values include that. These atoms have lost at least half of their shortest bonds to their own crystal, and are bonded to the other: 1 O of Zr₃GeO₈ (from Ge to Zr)."]}, "run_times": ["structure search with the learned potential PET-MAD and D3 (159 atoms): 383 s on 16 vCPUs (Intel Xeon).", "r²SCAN+rVV10 potentials and edges of a bulk crystal in our DFT code (12 atoms): 9 s on 16 vCPUs (Intel Xeon).", "HSE06 band edges of a bulk crystal in our DFT code (12 atoms): 13 s on 16 vCPUs (AMD EPYC).", "r²SCAN+rVV10 relaxation of a slab in our DFT code, 5 runs (63 to 159 atoms): 87 to 723 s each on 16 vCPUs (AMD EPYC, Intel Xeon).", "r²SCAN+rVV10 single point of a slab in our DFT code, 5 runs (63 to 159 atoms): 55 to 236 s each on 16 vCPUs (Intel Xeon)."]}